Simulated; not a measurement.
{"property": "local vibrational modes of a defect", "host": "zinc-blende GaP", "formula": "GaP", "defect": "N on a site of P paired with O on a site of P", "symbol": "N_P–O_P", "charge": "0", "space_group_of_the_host": "F-43m", "series": ["Local modes of N on a site of P paired with another defect, in zinc-blende GaP", "Local modes of N_P–O_P in zinc-blende GaP, by charge", "Local modes of N_P–O_P(0) across hosts"], "method": "Every value is calculated by DFT, and not measured, in the plane-wave PAW program VASP 6.6.1, and is in the meta-GGA r²SCAN unless it's under another method's name. The cell has 64 sites, on the lattice of r²SCAN in our DFT code, with a shifted 2×2×2 k-mesh, a cutoff of 500 eV and the PAW files Ga_d_GW, N_GW_new, O_GW_new and P_GW. Each run began with a rough one in PBEsol. The form and spin that it starts from were the lowest at this charge in HSE06, in a search of many sites, shapes and spins in our DFT code, on an earlier build, in which this charge is stable for some Fermi levels. That leaves out states whose carrier spreads into the host's bands. Such a search misses a lower form in about 4% of cases. r²SCAN relaxed that start, and moved each light atom (O#2 and N#1) by ±0.02 Å along three axes. The other force constants began as the perfect supercell's in r²SCAN, with guessed springs for new bonds. Those that a local mode needs were then calculated, by further moves along it, until at least 95% of it lay along calculated moves. That analysis is by our own code. To compare methods, r²SCAN, the screened hybrid HSE06 and the GGAs PBEsol and RPBE were each set to relax the defect in a cell of 64 sites with one k-point, and to move it there along the highest of those modes, up to three (only the highest of a degenerate set), allowing for a small change in their shape. All keep that one lattice. Each method's own would change its values. There is no dispersion term, spin–orbit coupling, temperature or zero-point expansion of the lattice.", "lab_check": "For modes of heavier atoms, r²SCAN passed a check against 45 measured lines in semiconductors, with none in an oxide. It found no mode for one. Its harmonic values of the rest were 2.0% off on average and 9% at worst, and its changes between defects in one host were 8% off, with the right sign in 269 of the 270 that were over 3%. HSE06 was about 2% off, and PBEsol and RPBE 3 to 4% too low. Over both H and heavier atoms, 45 isotope shifts were 4.6% off. Most of the measured lines were read in abstracts, reviews and tables, and no mode in a gap of the host's bands was among them.", "known_error": "No larger cell was tried in this host. In silicon, a cell of this size with this k-mesh mostly gave wavenumbers up to 3% lower than one of 216 sites, and another structure for H beside Pt or Ag. Harder PAW files at 950 eV changed 115 defects' modes by 0.5% on average and 7% at most. Moving every atom changed three defects' by at most 0.2%. A mode near a band's edge can count as local in one cell and not in another, and one can be missed if it's weakly localised, above all in a gap, or if it lies mostly on a displaced neighbour. Under 1,000 cm⁻¹ HSE06's values, which come from its forces, are now and then rough. ", "definitions": "A local mode here lies outside the perfect crystal's phonon bands (over 1% above their top, or in a gap and 2.5% clear of them), and has at least 30% of its kinetic energy on the light atoms and their neighbours. The defect's other atoms may have modes of their own, which are given apart, and only where they were calculated and lie over 2% above the bands. The point group is that of the atoms within about 3 Å of the defect, to 0.05 Å. Modes that it makes degenerate are given as one, at their mean, since the cell's shape and its k-points can split them, and can lower the point group too. Wavenumbers are harmonic unless they're called anharmonic, and are for each element's commonest isotope. Whether a mode shows in infrared absorption or Raman scattering isn't calculated. A light atom's force constants and own wavenumbers are with every other atom held, along its three principal axes, and aren't lines of a spectrum. Its quartiles are those of the wavenumbers among which its kinetic energy along that axis is shared once all atoms move. Inside the host's bands these are rough, since they rest mostly on the perfect crystal's force constants, and are no sharp lines. A small v is a vacancy.", "notes": ["In the search this charge was stable over less than 0.15 eV of Fermi levels in HSE06, so it may not occur in equilibrium."], "structure_in_r²SCAN": {"shape": "One N lies on a 4-fold site of P, with 4 Ga at 2.03 to 2.06 Å. One O lies 0.55 Å from a 4-fold site of P, with 3 Ga at 1.99 to 2.01 Å. Those two atoms are 4.48 Å apart.", "point_group": "Cs", "atoms_Å": {"N#1": "0.000 0.000 0.000", "O#2": "0.263 -3.161 -3.161", "Ga#3": "-1.166 -4.142 -4.142", "Ga#4": "1.237 -4.091 -1.674", "Ga#5": "1.238 -1.673 -4.090", "Ga#6": "-1.209 1.155 1.154", "Ga#7": "1.172 -1.265 1.111", "Ga#8": "1.171 1.111 -1.265", "Ga#9": "-1.126 -1.221 -1.221"}, "largest_force_left_eV/Å": 0.005}, "electrons_in_r²SCAN": {"net_spin_μB": 1, "moments_in_the_atoms'_spheres_μB": {"N#1": 0.07, "O#2": 0.05, "Ga#9": 0.23}, "least_gap_within_one_spin_at_the_k_point_eV": 0.76, "energies_of_other_net_spins_above_it_unrelaxed_with_64_sites_and_one_k_point_eV": {"3 μB": 2.14}}, "top_of_the_host's_phonon_bands_in_r²SCAN": "398 cm⁻¹, from the force constants of a perfect cell of 216 sites. Those lack the long-range field of the longest longitudinal optical waves, which may lie higher, or in a gap. Without that field a gap among the optical bands can also close, and a mode in it then isn't listed.", "local_modes": [{"r²SCAN_wavenumber_cm⁻¹": 503, "degeneracy": 1, "lies": "26% above the host's phonon bands", "shares_of_its_kinetic_energy": {"N#1": 0.92, "Ga#6": 0.03}, "moves_for_a_longest_of_1": {"N#1": "0.79 -0.43 -0.43", "O#2": "0.04 0.02 0.02", "Ga#6": "-0.05 0.04 0.04"}, "changes_of_bonds_with_those_moves": {"N#1–Ga#6": 1.04, "N#1–Ga#8": -0.53, "N#1–Ga#7": -0.52}, "direction_of_N#1's_move": "17° from a ⟨111⟩ direction", "isotopes_in_r²SCAN": [{"change": "¹⁵N in place of ¹⁴N at N#1", "wavenumber_cm⁻¹": 487, "shift_cm⁻¹": -15.6}], "by_method_with_64_sites_and_one_k_point_cm⁻¹": {"r²SCAN": 508, "HSE06": 514, "PBEsol": 484, "RPBE": 487}, "methods'_range_as_%_of_their_mean": 6.0}, {"r²SCAN_wavenumber_cm⁻¹": 485, "degeneracy": 1, "lies": "22% above the host's phonon bands", "shares_of_its_kinetic_energy": {"N#1": 0.91, "Ga#7": 0.02, "Ga#8": 0.02}, "moves_for_a_longest_of_1": {"N#1": "0.00 0.71 -0.71", "Ga#7": "0.02 -0.04 0.05", "Ga#8": "-0.02 -0.05 0.04"}, "changes_of_bonds_with_those_moves": {"N#1–Ga#8": -0.88, "N#1–Ga#7": 0.89}, "direction_of_N#1's_move": "0° from a ⟨110⟩ direction", "isotopes_in_r²SCAN": [{"change": "¹⁵N in place of ¹⁴N at N#1", "wavenumber_cm⁻¹": 470, "shift_cm⁻¹": -14.9}], "by_method_with_64_sites_and_one_k_point_cm⁻¹": {"r²SCAN": 482, "HSE06": 491, "PBEsol": 467, "RPBE": 475}, "methods'_range_as_%_of_their_mean": 4.9}, {"r²SCAN_wavenumber_cm⁻¹": 457, "degeneracy": 1, "lies": "15% above the host's phonon bands", "shares_of_its_kinetic_energy": {"N#1": 0.87, "Ga#9": 0.04}, "moves_for_a_longest_of_1": {"N#1": "0.61 0.56 0.56", "Ga#9": "-0.06 -0.05 -0.05"}, "changes_of_bonds_with_those_moves": {"N#1–Ga#6": -0.29, "N#1–Ga#8": -0.32, "N#1–Ga#7": -0.33, "N#1–Ga#9": 1.09}, "direction_of_N#1's_move": "3° from a ⟨111⟩ direction", "isotopes_in_r²SCAN": [{"change": "¹⁵N in place of ¹⁴N at N#1", "wavenumber_cm⁻¹": 444, "shift_cm⁻¹": -13.3}], "by_method_with_64_sites_and_one_k_point_cm⁻¹": {"r²SCAN": 460, "HSE06": 473, "PBEsol": 445, "RPBE": 436}, "methods'_range_as_%_of_their_mean": 8.2}, {"r²SCAN_wavenumber_cm⁻¹": 440, "degeneracy": 1, "lies": "11% above the host's phonon bands", "shares_of_its_kinetic_energy": {"O#2": 0.87, "Ga#3": 0.03}, "moves_for_a_longest_of_1": {"N#1": "-0.04 0.05 0.05", "O#2": "0.80 0.42 0.42", "Ga#3": "-0.07 -0.04 -0.04", "Ga#4": "-0.05 -0.01 -0.03", "Ga#5": "-0.05 -0.03 -0.01"}, "changes_of_bonds_with_those_moves": {"O#2–Ga#3": 1.08, "O#2–Ga#4": -0.56, "O#2–Ga#5": -0.55}, "direction_of_O#2's_move": "18° from a ⟨111⟩ direction", "isotopes_in_r²SCAN": [{"change": "¹⁸O in place of ¹⁶O at O#2", "wavenumber_cm⁻¹": 419, "shift_cm⁻¹": -21.4}]}, {"r²SCAN_wavenumber_cm⁻¹": 423, "degeneracy": 1, "lies": "6% above the host's phonon bands", "shares_of_its_kinetic_energy": {"O#2": 0.82, "Ga#4": 0.02, "Ga#5": 0.02}, "moves_for_a_longest_of_1": {"O#2": "0.00 -0.71 0.70", "Ga#3": "0.00 0.04 -0.04", "Ga#4": "-0.01 0.05 -0.06", "Ga#5": "0.01 0.06 -0.05"}, "changes_of_bonds_with_those_moves": {"O#2–Ga#4": -0.92, "O#2–Ga#5": 0.93}, "direction_of_O#2's_move": "0° from a ⟨110⟩ direction", "isotopes_in_r²SCAN": [{"change": "¹⁸O in place of ¹⁶O at O#2", "wavenumber_cm⁻¹": 404, "shift_cm⁻¹": -19.0}]}], "light_atoms_in_r²SCAN": [{"atom": "O#2", "neighbours_Å": {"Ga#3": 1.991, "Ga#4": 2.007, "Ga#5": 2.007}, "principal_axes": [{"axis": "0.80 0.42 0.42", "force_constant_eV/Å²": 10.4, "own_wavenumber_cm⁻¹": 421, "quartiles_cm⁻¹": [440, 440, 440]}, {"axis": "0.00 -0.71 0.71", "force_constant_eV/Å²": 9.49, "own_wavenumber_cm⁻¹": 402, "quartiles_cm⁻¹": [420, 420, 420]}, {"axis": "-0.60 0.57 0.57", "force_constant_eV/Å²": 3.32, "own_wavenumber_cm⁻¹": 238, "quartiles_cm⁻¹": [230, 250, 250]}]}, {"atom": "N#1", "neighbours_Å": {"Ga#6": 2.032, "Ga#8": 2.052, "Ga#7": 2.052, "Ga#9": 2.062}, "principal_axes": [{"axis": "-0.81 0.42 0.42", "force_constant_eV/Å²": 12.2, "own_wavenumber_cm⁻¹": 486, "quartiles_cm⁻¹": [500, 500, 500]}, {"axis": "0.00 -0.71 0.71", "force_constant_eV/Å²": 11.3, "own_wavenumber_cm⁻¹": 469, "quartiles_cm⁻¹": [480, 480, 480]}, {"axis": "0.59 0.57 0.57", "force_constant_eV/Å²": 9.89, "own_wavenumber_cm⁻¹": 438, "quartiles_cm⁻¹": [460, 460, 460]}]}], "bonds_by_method_with_64_sites_and_one_k_point_Å": {"mean from O#2 to Ga#3, Ga#4 and Ga#5": {"r²SCAN": 2.004, "HSE06": 1.997, "PBEsol": 2.013, "RPBE": 2.038}, "mean from N#1 to Ga#6, Ga#8, Ga#7 and Ga#9": {"r²SCAN": 2.049, "HSE06": 2.041, "PBEsol": 2.047, "RPBE": 2.059}}, "host_crystal": {"primitive_cell_Å": ["2.7260 -2.7260 0.0000", "-2.7260 0.0000 -2.7260", "2.7260 2.7260 0.0000"], "supercell_matrices": {"64 sites": [[-2, -4, -2], [-2, 0, 2], [-2, 0, -2]]}}, "run_times": ["r²SCAN relaxation, force constants and local modes, in VASP, in the small cell, on a 2×2×2 k-mesh (64 atoms): 12,976 s on 32 vCPUs (AMD EPYC).", "r²SCAN relaxation and displacements, in VASP, in the small cell (64 atoms): 2,335 s on 16 vCPUs (AMD EPYC).", "HSE06 relaxation and displacements, in VASP, in the small cell (64 atoms): 4,765 s on 32 vCPUs (AMD EPYC).", "PBEsol relaxation and displacements, in VASP, in the small cell (64 atoms): 793 s on 16 vCPUs (Intel Xeon).", "RPBE relaxation and displacements, in VASP, in the small cell (64 atoms): 705 s on 16 vCPUs (Intel Xeon).", "r²SCAN single point at another spin, in VASP, in the small cell (64 atoms): 285 s on 16 vCPUs (AMD EPYC)."]}